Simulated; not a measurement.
{"series": "Solutes and the host's own atoms diffusing along the coincidence interface of Mo(110) with Ti-terminated TiN(111)", "what_changes": "the moving element", "about": "These values are gathered from the members' own records, and the series may have further members that aren't given here. A pair of members is compared in the methods that have both. The methods disagree on it if two put it in opposite orders, each by more than any stated margin, and it's otherwise too close to tell if one is within that margin. Signs are counted likewise. A percentage is null where the mean size is within the margin. Agreement between methods doesn't show that they're right.", "quantities": [{"quantity": "activation energy in the easiest direction, in eV", "methods_and_checks": [{"for": ["H", "Li", "Be", "B", "C", "N", "O", "F", "Na", "Mg", "Al", "Si", "P", "S", "Cl", "Ar", "Ca", "Sc", "Ti", "V", "Ni", "Cu", "Zn", "Ga", "Ge", "As", "Se", "Br", "Y", "Zr", "Nb", "Mo's own atoms", "Ru", "Rh", "Pd", "Ag", "In", "Sn", "Sb", "Te", "La", "Hf", "Ta", "W", "Re", "Os", "Ir", "Pt", "Au", "Pb", "Bi"], "about": "r²SCAN forms and saddles in the DFT code, from a learned potential's search, with the other methods as single points on those structures, scaled to their own lattices. They're at 0 K, with one defect in a small periodic cell. Each activation energy counts from the lowest state in its own cell, so an interface that binds the mover can have a higher one than the crystal and still carry more. H, B, C, N and O were made to travel only as interstitials. Guests weren't tried inside the liner or cap. This sort missed its lab check, of activation energies along wires' interfaces. Differences between liners or caps were off by 0.39 eV, or 128% of their measured size. Real liners and caps are often amorphous, and ours are crystals."}, {"for": ["Cr", "Mn", "Fe", "Co"], "about": "r²SCAN forms and saddles in the DFT code, from a learned potential's search, with the other methods as single points on those structures, scaled to their own lattices. They're at 0 K, with one defect in a small periodic cell. Each activation energy counts from the lowest state in its own cell, so an interface that binds the mover can have a higher one than the crystal and still carry more. H, B, C, N and O were made to travel only as interstitials. Guests weren't tried inside the liner or cap. This sort missed its lab check, of activation energies along wires' interfaces. Differences between liners or caps were off by 0.39 eV, or 128% of their measured size. Real liners and caps are often amorphous, and ours are crystals."}], "members": [{"member": "H", "r²SCAN": 0.64, "PBEsol": 0.66, "RPBE": 0.59}, {"member": "Li", "r²SCAN": 3.48, "PBEsol": 3.56, "RPBE": 3.52}, {"member": "Be", "r²SCAN": 3.08, "PBEsol": 3.08, "RPBE": 2.93}, {"member": "B", "r²SCAN": 2.25, "PBEsol": 2.22, "RPBE": 2.12}, {"member": "C", "r²SCAN": 2.4, "PBEsol": 2.39, "RPBE": 2.25}, {"member": "N", "r²SCAN": 2.24, "PBEsol": 2.24, "RPBE": 2.04}, {"member": "O", "r²SCAN": 1.74, "PBEsol": 1.69, "RPBE": 1.55}, {"member": "F", "r²SCAN": 1.39, "PBEsol": 1.36, "RPBE": 1.2}, {"member": "Na", "r²SCAN": 3.99, "PBEsol": 3.87, "RPBE": 3.59}, {"member": "Mg", "r²SCAN": 4.17, "PBEsol": 4.05, "RPBE": 3.74}, {"member": "Al", "r²SCAN": 4.14, "PBEsol": 4.08, "RPBE": 3.76}, {"member": "Si", "r²SCAN": 3.98, "PBEsol": 3.87, "RPBE": 3.58}, {"member": "P", "r²SCAN": 3.45, "PBEsol": 3.55, "RPBE": 3.23}, {"member": "S", "r²SCAN": 2.45, "PBEsol": 2.48, "RPBE": 2.35}, {"member": "Cl", "r²SCAN": 2.64, "PBEsol": 2.55, "RPBE": 2.56}, {"member": "Ar", "r²SCAN": 3.78, "PBEsol": 3.76, "RPBE": 3.46}, {"member": "Ca", "r²SCAN": 4.13, "PBEsol": 4.16, "RPBE": 3.86}, {"member": "Sc", "r²SCAN": 4.29, "PBEsol": 4.22, "RPBE": 3.9}, {"member": "Ti", "r²SCAN": 4.35, "PBEsol": 4.26, "RPBE": 3.93}, {"member": "V", "r²SCAN": 4.59, "PBEsol": 4.47, "RPBE": 4.15}, {"member": "Cr", "r²SCAN": 4.22, "PBEsol": 4.11, "RPBE": 3.83}, {"member": "Mn", "r²SCAN": 4.13, "PBEsol": 3.75, "RPBE": 3.69}, {"member": "Fe", "r²SCAN": 4.09, "PBEsol": 3.56, "RPBE": 3.63}, {"member": "Co", "r²SCAN": 3.87, "PBEsol": 3.45, "RPBE": 3.46}, {"member": "Ni", "r²SCAN": 3.74, "PBEsol": 3.7, "RPBE": 3.45}, {"member": "Cu", "r²SCAN": 3.93, "PBEsol": 3.81, "RPBE": 3.56}, {"member": "Zn", "r²SCAN": 4.04, "PBEsol": 3.92, "RPBE": 3.65}, {"member": "Ga", "r²SCAN": 4.03, "PBEsol": 3.91, "RPBE": 3.64}, {"member": "Ge", "r²SCAN": 3.95, "PBEsol": 3.84, "RPBE": 3.57}, {"member": "As", "r²SCAN": 3.77, "PBEsol": 3.71, "RPBE": 3.4}, {"member": "Se", "r²SCAN": 3.56, "PBEsol": 3.66, "RPBE": 3.3}, {"member": "Br", "r²SCAN": 3.67, "PBEsol": 3.61, "RPBE": 3.38}, {"member": "Y", "r²SCAN": 4.35, "PBEsol": 4.37, "RPBE": 4.06}, {"member": "Zr", "r²SCAN": 4.28, "PBEsol": 4.19, "RPBE": 3.88}, {"member": "Nb", "r²SCAN": 4.27, "PBEsol": 4.18, "RPBE": 3.89}, {"member": "Mo's own atoms", "r²SCAN": 3.84, "PBEsol": 3.78, "RPBE": 3.49}, {"member": "Ru", "r²SCAN": 4.01, "PBEsol": 3.88, "RPBE": 3.61}, {"member": "Rh", "r²SCAN": 3.85, "PBEsol": 3.73, "RPBE": 3.47}, {"member": "Pd", "r²SCAN": 3.86, "PBEsol": 3.68, "RPBE": 3.43}, {"member": "Ag", "note": "For Ag as an interstitial, or on a site beside an interstitial Mo atom, at the interface: in this narrow cell it can travel through its periodic image, by a closed row of displaced atoms or by leaving a part of itself behind, which is no lone defect's route. Such forms, and the hops whose proposed paths do so, were set aside. ", "r²SCAN": 3.92, "PBEsol": 3.75, "RPBE": 3.49}, {"member": "In", "r²SCAN": 4.05, "PBEsol": 3.88, "RPBE": 3.6}, {"member": "Sn", "r²SCAN": 4.04, "PBEsol": 3.88, "RPBE": 3.6}, {"member": "Sb", "r²SCAN": 3.96, "PBEsol": 3.85, "RPBE": 3.57}, {"member": "Te", "r²SCAN": 3.91, "PBEsol": 3.82, "RPBE": 3.53}, {"member": "La", "r²SCAN": 3.94, "PBEsol": 3.84, "RPBE": 3.56}, {"member": "Hf", "r²SCAN": 4.27, "PBEsol": 4.19, "RPBE": 3.87}, {"member": "Ta", "r²SCAN": 4.49, "PBEsol": 4.34, "RPBE": 4.06}, {"member": "W", "r²SCAN": 4.4, "PBEsol": 4.26, "RPBE": 3.97}, {"member": "Re", "r²SCAN": 4.31, "PBEsol": 4.15, "RPBE": 3.84}, {"member": "Os", "r²SCAN": 4.06, "PBEsol": 3.94, "RPBE": 3.65}, {"member": "Ir", "r²SCAN": 3.88, "PBEsol": 3.75, "RPBE": 3.47}, {"member": "Pt", "r²SCAN": 3.79, "PBEsol": 3.67, "RPBE": 3.41}, {"member": "Au", "r²SCAN": 3.83, "PBEsol": 3.66, "RPBE": 3.39}, {"member": "Pb", "r²SCAN": 3.94, "PBEsol": 3.82, "RPBE": 3.54}, {"member": "Bi", "r²SCAN": 3.94, "PBEsol": 3.82, "RPBE": 3.53}], "agreement": {"margin": 0.05, "PBEsol against r²SCAN": {"on_each_member's_sign": {"agree": 55, "disagree": 0}, "on_each_pair's_order": {"agree": 1249, "disagree": 46, "too_close_to_tell": 190}, "mean_difference": -0.098, "mean_absolute_difference_as_percent_of_the_mean_size": 3.0, "mean_absolute_difference_in_changes_between_members_as_percent_of_their_mean_size": 14.2}, "RPBE against r²SCAN": {"on_each_member's_sign": {"agree": 55, "disagree": 0}, "on_each_pair's_order": {"agree": 1278, "disagree": 10, "too_close_to_tell": 197}, "mean_difference": -0.338, "mean_absolute_difference_as_percent_of_the_mean_size": 9.2, "mean_absolute_difference_in_changes_between_members_as_percent_of_their_mean_size": 16.2}}}, {"quantity": "segregation energy of the lowest state, in eV (negative where it's bound)", "methods_and_checks": [{"for": ["H", "Li", "Be", "B", "C", "N", "O", "F", "Na", "Mg", "Al", "Si", "P", "S", "Cl", "Ar", "Ca", "Sc", "Ti", "V", "Ni", "Cu", "Zn", "Ga", "Ge", "As", "Se", "Br", "Y", "Zr", "Nb", "Ru", "Rh", "Pd", "Ag", "In", "Sn", "Sb", "Te", "La", "Hf", "Ta", "W", "Re", "Os", "Ir", "Pt", "Au", "Pb", "Bi"], "about": "r²SCAN forms and saddles in the DFT code, from a learned potential's search, with the other methods as single points on those structures, scaled to their own lattices. They're at 0 K, with one defect in a small periodic cell. Each activation energy counts from the lowest state in its own cell, so an interface that binds the mover can have a higher one than the crystal and still carry more. H, B, C, N and O were made to travel only as interstitials. Guests weren't tried inside the liner or cap. This sort missed its lab check, of activation energies along wires' interfaces. Differences between liners or caps were off by 0.39 eV, or 128% of their measured size. Real liners and caps are often amorphous, and ours are crystals."}, {"for": ["Cr", "Mn", "Fe"], "about": "r²SCAN forms and saddles in the DFT code, from a learned potential's search, with the other methods as single points on those structures, scaled to their own lattices. They're at 0 K, with one defect in a small periodic cell. Each activation energy counts from the lowest state in its own cell, so an interface that binds the mover can have a higher one than the crystal and still carry more. H, B, C, N and O were made to travel only as interstitials. Guests weren't tried inside the liner or cap. This sort missed its lab check, of activation energies along wires' interfaces. Differences between liners or caps were off by 0.39 eV, or 128% of their measured size. Real liners and caps are often amorphous, and ours are crystals."}], "members": [{"member": "H", "r²SCAN": -1.05, "PBEsol": -1.05, "RPBE": -0.96}, {"member": "Li", "r²SCAN": 0.16, "PBEsol": 0.19, "RPBE": 0.18}, {"member": "Be", "r²SCAN": -0.19, "PBEsol": -0.12, "RPBE": -0.15}, {"member": "B", "r²SCAN": -1.94, "PBEsol": -1.87, "RPBE": -1.73}, {"member": "C", "r²SCAN": -2.32, "PBEsol": -2.19, "RPBE": -2.06}, {"member": "N", "r²SCAN": -2.86, "PBEsol": -2.74, "RPBE": -2.59}, {"member": "O", "note": "For O as an interstitial, in the perfect crystal: its path is nearly flat, and in r²SCAN, PBEsol and RPBE the point that the search took for its top lies under its lowest form, so the energies count from that point, and the barrier is the size of their difference.", "r²SCAN": -3.33, "PBEsol": -3.14, "RPBE": -2.96}, {"member": "F", "r²SCAN": -3.04, "PBEsol": -2.82, "RPBE": -2.57}, {"member": "Na", "r²SCAN": -0.03, "PBEsol": -0.03, "RPBE": -0.06}, {"member": "Mg", "r²SCAN": -0.04, "PBEsol": -0.01, "RPBE": -0.02}, {"member": "Al", "r²SCAN": -0.13, "PBEsol": -0.1, "RPBE": -0.12}, {"member": "Si", "r²SCAN": -0.45, "PBEsol": -0.4, "RPBE": -0.42}, {"member": "P", "r²SCAN": -0.9, "PBEsol": -0.77, "RPBE": -0.81}, {"member": "S", "r²SCAN": -1.47, "PBEsol": -1.18, "RPBE": -1.28}, {"member": "Cl", "r²SCAN": -1.62, "PBEsol": -1.34, "RPBE": -1.38}, {"member": "Ar", "r²SCAN": -1.32, "PBEsol": -1.12, "RPBE": -1.16}, {"member": "Ca", "r²SCAN": -0.12, "PBEsol": -0.09, "RPBE": -0.11}, {"member": "Sc", "r²SCAN": 0.22, "PBEsol": 0.2, "RPBE": 0.21}, {"member": "Ti", "r²SCAN": 0.16, "PBEsol": 0.14, "RPBE": 0.15}, {"member": "V", "r²SCAN": 0.07, "PBEsol": 0.06, "RPBE": 0.07}, {"member": "Cr", "r²SCAN": -0.06, "PBEsol": 0.03, "RPBE": 0.01}, {"member": "Mn", "r²SCAN": -0.09, "PBEsol": -0.13, "RPBE": -0.11}, {"member": "Fe", "r²SCAN": -0.14, "PBEsol": -0.19, "RPBE": -0.16}, {"member": "Ni", "r²SCAN": -0.44, "PBEsol": -0.42, "RPBE": -0.42}, {"member": "Cu", "r²SCAN": -0.37, "PBEsol": -0.34, "RPBE": -0.35}, {"member": "Zn", "r²SCAN": -0.33, "PBEsol": -0.3, "RPBE": -0.3}, {"member": "Ga", "r²SCAN": -0.42, "PBEsol": -0.38, "RPBE": -0.38}, {"member": "Ge", "r²SCAN": -0.64, "PBEsol": -0.58, "RPBE": -0.58}, {"member": "As", "r²SCAN": -0.92, "PBEsol": -0.84, "RPBE": -0.83}, {"member": "Se", "r²SCAN": -1.14, "PBEsol": -0.99, "RPBE": -0.99}, {"member": "Br", "r²SCAN": -1.36, "PBEsol": -1.1, "RPBE": -1.16}, {"member": "Y", "r²SCAN": -0.14, "PBEsol": -0.14, "RPBE": -0.12}, {"member": "Zr", "r²SCAN": 0.12, "PBEsol": 0.12, "RPBE": 0.13}, {"member": "Nb", "r²SCAN": 0.07, "PBEsol": 0.06, "RPBE": 0.08}, {"member": "Ru", "r²SCAN": -0.64, "PBEsol": -0.59, "RPBE": -0.59}, {"member": "Rh", "r²SCAN": -0.77, "PBEsol": -0.72, "RPBE": -0.71}, {"member": "Pd", "r²SCAN": -0.76, "PBEsol": -0.74, "RPBE": -0.73}, {"member": "Ag", "note": "For Ag as an interstitial, or on a site beside an interstitial Mo atom, at the interface: in this narrow cell it can travel through its periodic image, by a closed row of displaced atoms or by leaving a part of itself behind, which is no lone defect's route. Such forms, and the hops whose proposed paths do so, were set aside. ", "r²SCAN": -0.69, "PBEsol": -0.67, "RPBE": -0.65}, {"member": "In", "r²SCAN": -0.61, "PBEsol": -0.61, "RPBE": -0.57}, {"member": "Sn", "r²SCAN": -0.75, "PBEsol": -0.74, "RPBE": -0.7}, {"member": "Sb", "r²SCAN": -0.95, "PBEsol": -0.94, "RPBE": -0.89}, {"member": "Te", "r²SCAN": -1.18, "PBEsol": -1.14, "RPBE": -1.1}, {"member": "La", "r²SCAN": -0.74, "PBEsol": -0.67, "RPBE": -0.64}, {"member": "Hf", "r²SCAN": 0.16, "PBEsol": 0.14, "RPBE": 0.16}, {"member": "Ta", "r²SCAN": 0.08, "PBEsol": 0.07, "RPBE": 0.09}, {"member": "W", "r²SCAN": 0.0, "PBEsol": 0.01, "RPBE": 0.01}, {"member": "Re", "r²SCAN": -0.32, "PBEsol": -0.3, "RPBE": -0.29}, {"member": "Os", "r²SCAN": -0.69, "PBEsol": -0.64, "RPBE": -0.63}, {"member": "Ir", "r²SCAN": -0.93, "PBEsol": -0.87, "RPBE": -0.86}, {"member": "Pt", "r²SCAN": -1.01, "PBEsol": -0.98, "RPBE": -0.95}, {"member": "Au", "r²SCAN": -1.01, "PBEsol": -0.98, "RPBE": -0.94}, {"member": "Pb", "r²SCAN": -1.05, "PBEsol": -1.03, "RPBE": -0.97}, {"member": "Bi", "r²SCAN": -1.21, "PBEsol": -1.19, "RPBE": -1.13}], "agreement": {"margin": 0.05, "PBEsol against r²SCAN": {"on_each_member's_sign": {"agree": 49, "disagree": 0, "too_close_to_tell": 4}, "on_each_pair's_order": {"agree": 1280, "disagree": 3, "too_close_to_tell": 95}, "mean_difference": 0.0558, "mean_absolute_difference_as_percent_of_the_mean_size": 8.1, "mean_absolute_difference_in_changes_between_members_as_percent_of_their_mean_size": 9.3}, "RPBE against r²SCAN": {"on_each_member's_sign": {"agree": 49, "disagree": 0, "too_close_to_tell": 4}, "on_each_pair's_order": {"agree": 1291, "disagree": 0, "too_close_to_tell": 87}, "mean_difference": 0.0772, "mean_absolute_difference_as_percent_of_the_mean_size": 10.4, "mean_absolute_difference_in_changes_between_members_as_percent_of_their_mean_size": 11.2}}}, {"quantity": "activation energy in the easiest direction less the perfect crystal's, in eV", "methods_and_checks": [{"for": ["H", "Li", "Be", "B", "C", "N", "O", "F", "Na", "Mg", "Al", "Si", "P", "S", "Cl", "Ar", "Ca", "Sc", "Ti", "V", "Ni", "Cu", "Zn", "Ga", "Ge", "As", "Se", "Br", "Y", "Zr", "Nb", "Mo's own atoms", "Ru", "Rh", "Pd", "Ag", "In", "Sn", "Sb", "Te", "La", "Hf", "Ta", "W", "Re", "Os", "Ir", "Pt", "Au", "Pb", "Bi"], "about": "r²SCAN forms and saddles in the DFT code, from a learned potential's search, with the other methods as single points on those structures, scaled to their own lattices. They're at 0 K, with one defect in a small periodic cell. Each activation energy counts from the lowest state in its own cell, so an interface that binds the mover can have a higher one than the crystal and still carry more. H, B, C, N and O were made to travel only as interstitials. Guests weren't tried inside the liner or cap. This sort missed its lab check, of activation energies along wires' interfaces. Differences between liners or caps were off by 0.39 eV, or 128% of their measured size. Real liners and caps are often amorphous, and ours are crystals."}, {"for": ["Cr", "Mn", "Fe"], "about": "r²SCAN forms and saddles in the DFT code, from a learned potential's search, with the other methods as single points on those structures, scaled to their own lattices. They're at 0 K, with one defect in a small periodic cell. Each activation energy counts from the lowest state in its own cell, so an interface that binds the mover can have a higher one than the crystal and still carry more. H, B, C, N and O were made to travel only as interstitials. Guests weren't tried inside the liner or cap. This sort missed its lab check, of activation energies along wires' interfaces. Differences between liners or caps were off by 0.39 eV, or 128% of their measured size. Real liners and caps are often amorphous, and ours are crystals."}], "members": [{"member": "H", "r²SCAN": 0.47, "PBEsol": 0.5, "RPBE": 0.44}, {"member": "Li", "r²SCAN": -0.92, "PBEsol": -0.7, "RPBE": -0.45}, {"member": "Be", "r²SCAN": -0.87, "PBEsol": -0.89, "RPBE": -0.79}, {"member": "B", "r²SCAN": 0.96, "PBEsol": 0.98, "RPBE": 0.92}, {"member": "C", "r²SCAN": 1.08, "PBEsol": 1.05, "RPBE": 1.0}, {"member": "N", "r²SCAN": 1.45, "PBEsol": 1.45, "RPBE": 1.36}, {"member": "O", "note": "For O as an interstitial, in the perfect crystal: its path is nearly flat, and in r²SCAN, PBEsol and RPBE the point that the search took for its top lies under its lowest form, so the energies count from that point, and the barrier is the size of their difference.", "r²SCAN": 1.72, "PBEsol": 1.62, "RPBE": 1.45}, {"member": "F", "r²SCAN": 0.82, "PBEsol": 0.7, "RPBE": 0.49}, {"member": "Na", "r²SCAN": -0.16, "PBEsol": -0.15, "RPBE": -0.13}, {"member": "Mg", "r²SCAN": -0.15, "PBEsol": -0.1, "RPBE": -0.12}, {"member": "Al", "r²SCAN": -0.31, "PBEsol": -0.2, "RPBE": -0.23}, {"member": "Si", "r²SCAN": -0.26, "PBEsol": -0.21, "RPBE": -0.21}, {"member": "P", "r²SCAN": -0.59, "PBEsol": -0.36, "RPBE": -0.39}, {"member": "S", "r²SCAN": -0.44, "PBEsol": -0.64, "RPBE": -0.39}, {"member": "Cl", "r²SCAN": -0.43, "PBEsol": -0.61, "RPBE": -0.43}, {"member": "Ar", "r²SCAN": 0.02, "PBEsol": -0.03, "RPBE": 0.01}, {"member": "Ca", "r²SCAN": 0.03, "PBEsol": 0.18, "RPBE": 0.18}, {"member": "Sc", "r²SCAN": -0.08, "PBEsol": 0.0, "RPBE": -0.03}, {"member": "Ti", "r²SCAN": -0.21, "PBEsol": -0.13, "RPBE": -0.16}, {"member": "V", "r²SCAN": 0.01, "PBEsol": 0.07, "RPBE": 0.05}, {"member": "Cr", "r²SCAN": -0.09, "PBEsol": -0.02, "RPBE": -0.04}, {"member": "Mn", "r²SCAN": -0.23, "PBEsol": -0.27, "RPBE": -0.14}, {"member": "Fe", "r²SCAN": -0.23, "PBEsol": -0.46, "RPBE": -0.18}, {"member": "Ni", "r²SCAN": -0.3, "PBEsol": -0.17, "RPBE": -0.18}, {"member": "Cu", "r²SCAN": -0.3, "PBEsol": -0.25, "RPBE": -0.25}, {"member": "Zn", "r²SCAN": -0.31, "PBEsol": -0.26, "RPBE": -0.27}, {"member": "Ga", "r²SCAN": -0.29, "PBEsol": -0.24, "RPBE": -0.23}, {"member": "Ge", "r²SCAN": -0.25, "PBEsol": -0.2, "RPBE": -0.2}, {"member": "As", "r²SCAN": -0.31, "PBEsol": -0.23, "RPBE": -0.25}, {"member": "Se", "r²SCAN": -0.49, "PBEsol": -0.29, "RPBE": -0.38}, {"member": "Br", "r²SCAN": -0.3, "PBEsol": -0.38, "RPBE": -0.26}, {"member": "Y", "r²SCAN": 0.22, "PBEsol": 0.38, "RPBE": 0.35}, {"member": "Zr", "r²SCAN": -0.06, "PBEsol": 0.01, "RPBE": -0.02}, {"member": "Nb", "r²SCAN": -0.17, "PBEsol": -0.09, "RPBE": -0.1}, {"member": "Mo's own atoms", "r²SCAN": -0.57, "PBEsol": -0.44, "RPBE": -0.47}, {"member": "Ru", "r²SCAN": 0.09, "PBEsol": 0.13, "RPBE": 0.11}, {"member": "Rh", "r²SCAN": -0.02, "PBEsol": 0.03, "RPBE": 0.01}, {"member": "Pd", "r²SCAN": -0.08, "PBEsol": -0.06, "RPBE": -0.05}, {"member": "Ag", "note": "For Ag as an interstitial, or on a site beside an interstitial Mo atom, at the interface: in this narrow cell it can travel through its periodic image, by a closed row of displaced atoms or by leaving a part of itself behind, which is no lone defect's route. Such forms, and the hops whose proposed paths do so, were set aside. ", "r²SCAN": -0.04, "PBEsol": -0.05, "RPBE": -0.04}, {"member": "In", "r²SCAN": -0.06, "PBEsol": -0.07, "RPBE": -0.07}, {"member": "Sn", "r²SCAN": -0.12, "PBEsol": -0.11, "RPBE": -0.12}, {"member": "Sb", "r²SCAN": -0.22, "PBEsol": -0.17, "RPBE": -0.17}, {"member": "Te", "r²SCAN": -0.17, "PBEsol": -0.12, "RPBE": -0.13}, {"member": "La", "r²SCAN": -0.04, "PBEsol": -0.06, "RPBE": -0.01}, {"member": "Hf", "r²SCAN": -0.12, "PBEsol": -0.04, "RPBE": -0.07}, {"member": "Ta", "r²SCAN": 0.01, "PBEsol": 0.05, "RPBE": 0.03}, {"member": "W", "r²SCAN": -0.31, "PBEsol": -0.21, "RPBE": -0.24}, {"member": "Re", "r²SCAN": -0.26, "PBEsol": -0.17, "RPBE": -0.21}, {"member": "Os", "r²SCAN": -0.07, "PBEsol": 0.03, "RPBE": 0.02}, {"member": "Ir", "r²SCAN": 0.1, "PBEsol": 0.13, "RPBE": 0.11}, {"member": "Pt", "r²SCAN": -0.06, "PBEsol": 0.0, "RPBE": -0.02}, {"member": "Au", "r²SCAN": 0.01, "PBEsol": 0.0, "RPBE": -0.01}, {"member": "Pb", "r²SCAN": -0.01, "PBEsol": 0.01, "RPBE": 0.01}, {"member": "Bi", "r²SCAN": -0.02, "PBEsol": 0.0, "RPBE": -0.01}], "agreement": {"margin": 0.05, "PBEsol against r²SCAN": {"on_each_member's_sign": {"agree": 38, "disagree": 0, "too_close_to_tell": 16}, "on_each_pair's_order": {"agree": 1149, "disagree": 20, "too_close_to_tell": 262}, "mean_difference": 0.0346, "mean_absolute_difference_as_percent_of_the_mean_size": 24.1, "mean_absolute_difference_in_changes_between_members_as_percent_of_their_mean_size": 21.5}, "RPBE against r²SCAN": {"on_each_member's_sign": {"agree": 38, "disagree": 0, "too_close_to_tell": 16}, "on_each_pair's_order": {"agree": 1176, "disagree": 2, "too_close_to_tell": 253}, "mean_difference": 0.0374, "mean_absolute_difference_as_percent_of_the_mean_size": 22.4, "mean_absolute_difference_in_changes_between_members_as_percent_of_their_mean_size": 19.8}}}, {"quantity": "activation energy of that mover's dilute flux in the easiest direction less the perfect crystal's, in eV (with the segregation energy counted)", "methods_and_checks": [{"for": ["H", "Li", "Be", "B", "C", "N", "O", "F", "Na", "Mg", "Al", "Si", "P", "S", "Cl", "Ar", "Ca", "Sc", "Ti", "V", "Ni", "Cu", "Zn", "Ga", "Ge", "As", "Se", "Br", "Y", "Zr", "Nb", "Ru", "Rh", "Pd", "Ag", "In", "Sn", "Sb", "Te", "La", "Hf", "Ta", "W", "Re", "Os", "Ir", "Pt", "Au", "Pb", "Bi"], "about": "r²SCAN forms and saddles in the DFT code, from a learned potential's search, with the other methods as single points on those structures, scaled to their own lattices. They're at 0 K, with one defect in a small periodic cell. Each activation energy counts from the lowest state in its own cell, so an interface that binds the mover can have a higher one than the crystal and still carry more. H, B, C, N and O were made to travel only as interstitials. Guests weren't tried inside the liner or cap. This sort missed its lab check, of activation energies along wires' interfaces. Differences between liners or caps were off by 0.39 eV, or 128% of their measured size. Real liners and caps are often amorphous, and ours are crystals."}, {"for": ["Cr", "Mn", "Fe"], "about": "r²SCAN forms and saddles in the DFT code, from a learned potential's search, with the other methods as single points on those structures, scaled to their own lattices. They're at 0 K, with one defect in a small periodic cell. Each activation energy counts from the lowest state in its own cell, so an interface that binds the mover can have a higher one than the crystal and still carry more. H, B, C, N and O were made to travel only as interstitials. Guests weren't tried inside the liner or cap. This sort missed its lab check, of activation energies along wires' interfaces. Differences between liners or caps were off by 0.39 eV, or 128% of their measured size. Real liners and caps are often amorphous, and ours are crystals."}], "members": [{"member": "H", "r²SCAN": -0.58, "PBEsol": -0.55, "RPBE": -0.53}, {"member": "Li", "r²SCAN": -0.75, "PBEsol": -0.51, "RPBE": -0.27}, {"member": "Be", "r²SCAN": -1.06, "PBEsol": -1.01, "RPBE": -0.93}, {"member": "B", "r²SCAN": -0.98, "PBEsol": -0.89, "RPBE": -0.81}, {"member": "C", "r²SCAN": -1.24, "PBEsol": -1.14, "RPBE": -1.06}, {"member": "N", "r²SCAN": -1.41, "PBEsol": -1.3, "RPBE": -1.23}, {"member": "O", "note": "For O as an interstitial, in the perfect crystal: its path is nearly flat, and in r²SCAN, PBEsol and RPBE the point that the search took for its top lies under its lowest form, so the energies count from that point, and the barrier is the size of their difference.", "r²SCAN": -1.61, "PBEsol": -1.51, "RPBE": -1.51}, {"member": "F", "r²SCAN": -2.22, "PBEsol": -2.12, "RPBE": -2.09}, {"member": "Na", "r²SCAN": -0.19, "PBEsol": -0.18, "RPBE": -0.19}, {"member": "Mg", "r²SCAN": -0.18, "PBEsol": -0.11, "RPBE": -0.14}, {"member": "Al", "r²SCAN": -0.44, "PBEsol": -0.3, "RPBE": -0.35}, {"member": "Si", "r²SCAN": -0.71, "PBEsol": -0.61, "RPBE": -0.63}, {"member": "P", "r²SCAN": -1.49, "PBEsol": -1.13, "RPBE": -1.2}, {"member": "S", "r²SCAN": -1.91, "PBEsol": -1.82, "RPBE": -1.68}, {"member": "Cl", "r²SCAN": -2.06, "PBEsol": -1.95, "RPBE": -1.81}, {"member": "Ar", "r²SCAN": -1.3, "PBEsol": -1.15, "RPBE": -1.15}, {"member": "Ca", "r²SCAN": -0.09, "PBEsol": 0.09, "RPBE": 0.07}, {"member": "Sc", "r²SCAN": 0.13, "PBEsol": 0.2, "RPBE": 0.19}, {"member": "Ti", "r²SCAN": -0.05, "PBEsol": 0.01, "RPBE": -0.01}, {"member": "V", "r²SCAN": 0.08, "PBEsol": 0.14, "RPBE": 0.12}, {"member": "Cr", "r²SCAN": -0.15, "PBEsol": 0.01, "RPBE": -0.02}, {"member": "Mn", "r²SCAN": -0.32, "PBEsol": -0.4, "RPBE": -0.24}, {"member": "Fe", "r²SCAN": -0.37, "PBEsol": -0.65, "RPBE": -0.35}, {"member": "Ni", "r²SCAN": -0.74, "PBEsol": -0.58, "RPBE": -0.6}, {"member": "Cu", "r²SCAN": -0.67, "PBEsol": -0.59, "RPBE": -0.6}, {"member": "Zn", "r²SCAN": -0.64, "PBEsol": -0.56, "RPBE": -0.57}, {"member": "Ga", "r²SCAN": -0.7, "PBEsol": -0.61, "RPBE": -0.61}, {"member": "Ge", "r²SCAN": -0.88, "PBEsol": -0.78, "RPBE": -0.78}, {"member": "As", "r²SCAN": -1.23, "PBEsol": -1.06, "RPBE": -1.09}, {"member": "Se", "r²SCAN": -1.64, "PBEsol": -1.28, "RPBE": -1.37}, {"member": "Br", "r²SCAN": -1.67, "PBEsol": -1.48, "RPBE": -1.41}, {"member": "Y", "r²SCAN": 0.09, "PBEsol": 0.24, "RPBE": 0.24}, {"member": "Zr", "r²SCAN": 0.06, "PBEsol": 0.13, "RPBE": 0.11}, {"member": "Nb", "r²SCAN": -0.1, "PBEsol": -0.03, "RPBE": -0.03}, {"member": "Ru", "r²SCAN": -0.55, "PBEsol": -0.46, "RPBE": -0.48}, {"member": "Rh", "r²SCAN": -0.79, "PBEsol": -0.7, "RPBE": -0.71}, {"member": "Pd", "r²SCAN": -0.84, "PBEsol": -0.8, "RPBE": -0.77}, {"member": "Ag", "note": "For Ag as an interstitial, or on a site beside an interstitial Mo atom, at the interface: in this narrow cell it can travel through its periodic image, by a closed row of displaced atoms or by leaving a part of itself behind, which is no lone defect's route. Such forms, and the hops whose proposed paths do so, were set aside. ", "r²SCAN": -0.73, "PBEsol": -0.73, "RPBE": -0.7}, {"member": "In", "r²SCAN": -0.67, "PBEsol": -0.68, "RPBE": -0.64}, {"member": "Sn", "r²SCAN": -0.87, "PBEsol": -0.86, "RPBE": -0.82}, {"member": "Sb", "r²SCAN": -1.17, "PBEsol": -1.1, "RPBE": -1.06}, {"member": "Te", "r²SCAN": -1.35, "PBEsol": -1.27, "RPBE": -1.22}, {"member": "La", "r²SCAN": -0.78, "PBEsol": -0.73, "RPBE": -0.65}, {"member": "Hf", "r²SCAN": 0.04, "PBEsol": 0.1, "RPBE": 0.09}, {"member": "Ta", "r²SCAN": 0.09, "PBEsol": 0.12, "RPBE": 0.12}, {"member": "W", "r²SCAN": -0.31, "PBEsol": -0.2, "RPBE": -0.23}, {"member": "Re", "r²SCAN": -0.58, "PBEsol": -0.47, "RPBE": -0.5}, {"member": "Os", "r²SCAN": -0.76, "PBEsol": -0.61, "RPBE": -0.61}, {"member": "Ir", "r²SCAN": -0.83, "PBEsol": -0.74, "RPBE": -0.75}, {"member": "Pt", "r²SCAN": -1.07, "PBEsol": -0.97, "RPBE": -0.97}, {"member": "Au", "r²SCAN": -0.99, "PBEsol": -0.98, "RPBE": -0.95}, {"member": "Pb", "r²SCAN": -1.06, "PBEsol": -1.02, "RPBE": -0.96}, {"member": "Bi", "r²SCAN": -1.23, "PBEsol": -1.19, "RPBE": -1.14}], "agreement": {"margin": 0.05, "PBEsol against r²SCAN": {"on_each_member's_sign": {"agree": 48, "disagree": 1, "too_close_to_tell": 4}, "on_each_pair's_order": {"agree": 1239, "disagree": 16, "too_close_to_tell": 123}, "mean_difference": 0.0887, "mean_absolute_difference_as_percent_of_the_mean_size": 12.8, "mean_absolute_difference_in_changes_between_members_as_percent_of_their_mean_size": 13.5}, "RPBE against r²SCAN": {"on_each_member's_sign": {"agree": 48, "disagree": 1, "too_close_to_tell": 4}, "on_each_pair's_order": {"agree": 1258, "disagree": 9, "too_close_to_tell": 111}, "mean_difference": 0.113, "mean_absolute_difference_as_percent_of_the_mean_size": 14.1, "mean_absolute_difference_in_changes_between_members_as_percent_of_their_mean_size": 12.7}}}]}